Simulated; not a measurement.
{"formula": "MoAt3", "space_group": "P6_3/mcm", "property": "relaxed structure and formation energy", "method": {"name": "r²SCAN+rVV10", "program": "our DFT code", "known_error": "On crystals of molecules or chains in our tests, it missed measured formation enthalpies by 0.07 eV per atom and volumes by 3% on average."}, "notes": ["A learned potential took the relaxation's first steps, and DFT finished it. No distortion of lower symmetry was looked for, except any that an order of spins or orbitals brings, so the crystal may be unstable against one.", "The values with spin–orbit coupling rest on a further run, with no atom moved and the spins started along c. All the others leave it out. In our tests on six compounds, our DFT code and VASP differed by 0.01 eV per atom on average in the coupling's effect on the formation energy.", "The hull is built from a list of measured and predicted phases of these elements, in the same method. Most of those were relaxed by a learned potential and then loosely by DFT, which in a few left the potential's cell as it was.", "Nearly all the compounds of At from which the hull is built are copies of like elements' compounds, so a missing competing phase is likelier than usual.", "Spin–orbit coupling, left out unless a result names it, is strong in At. In our r²SCAN tests it raised four astatides' formation energies by 0.2 eV per At atom, lowered KAtF₄'s by as much, and narrowed the astatides' gaps by up to 0.9 eV.", "Astatine has no stable isotope, so this crystal is radioactive.", "Its gap is called direct or indirect in the zone of the magnetic cell, which is twice as large as the crystal's primitive cell and folds its bands.", "Without a U, the gap in r²SCAN+rVV10 of a compound with moments on an open d shell can be several times too narrow.", "With spin–orbit coupling a gap in r²SCAN+rVV10 is usually too narrow, so it needn't be nearer the real one than the gap without.", "r²SCAN+rVV10 can choose the wrong magnetic order, or give one to a crystal that really has none."], "caution": "Some of these results are doubtful; see the notes after them.", "values": {"formation_energy_eV_per_atom": -0.127, "energy_above_hull_meV_per_atom": 33, "band_gap_eV": 1.52, "gap_is_direct": false, "least_direct_gap_eV": 1.68, "density_g_per_cm3": 7.79, "volume_Å3_per_atom": 38.68, "magnetic_order": "antiferromagnetic", "kind_of_order_is_decided_in_this_method": true, "net_moment_μB_per_formula_unit": 0.0, "formation_energy_with_spin_orbit_eV_per_atom": -0.007, "band_gap_with_spin_orbit_eV": 0.74, "dimensions_of_bonding": 1, "is_polar": false, "nearest_neighbours_Å": {"Mo–At": 2.89}, "neighbours": {"Mo": "6 At at 2.89 Å and 2 Mo at 3.34 Å [MoAt₆ octahedron]", "At": "2 Mo at 2.89 Å (71° apart)"}, "lowest_mixture_of_other_formulas": [{"formula": "MoAt2", "space_group": "Cmce", "share_of_atoms": 0.75, "formation_energy_eV_per_atom": -0.214, "structure_is_by_analogy": true}, {"formula": "At", "share_of_atoms": 0.25}], "energy_above_that_mixture_meV_per_atom": 33}, "structure": {"cell": {"a": 7.31, "c": 6.687}, "sites": [["Mo", "2b", 0, 0, 0], ["At", "6g", 0.3229, 0, 0.25]], "relaxed_in": "r²SCAN+rVV10", "before_relaxation": {"source": "a guess, made by putting other elements into another crystal's structure, with its cell estimated from like compounds, by learned potentials and a fit to DFT's volumes", "space_group": "P6_3/mcm", "cell": {"a": 7.648, "c": 6.569}, "sites": [["Mo", "2b", 0, 0, 0], ["At", "6g", 0.3224, 0, 0.25]]}}, "notes_on_the_results": {"notes": ["The strongest bonds, judged by their lengths, form chains, and the shortest contact between those is At–At at 4.23 Å.", "The formation energy is relative to bcc Mo and solid At₂ (a calculated form, as the solid has never been made).", "Another structure of this formula, one built by analogy with a form of MoBr₃, in space group Pmmn, lies 1 meV per atom below the crystal, which counts as a tie, and has nearly the same volume.", "The relaxed crystal is itself among the listed phases, one built by analogy with a form of MoBr₃.", "Its band edges weren't searched for again with spin–orbit coupling, so its gap with that may be too wide."]}, "run_times": {"relaxation_and_ground_state": ["The learned potential PET-MAD, first guess at the structure, which DFT may not use (8 atoms): 11 s on 4 vCPUs (Intel Xeon).", "Our DFT code, r²SCAN+rVV10 single point, 8 runs (8 atoms): from 18 s (162 k-points, light settings) to 62 s (6×6×6 k-mesh, spin-polarised) on 4 vCPUs (Intel Xeon), summing to 5.9 min.", "Our DFT code, r²SCAN+rVV10 single point, 12 runs (spin-polarised, light settings): from 11 s (8 atoms, 6×6×6 k-mesh) to 4.1 min (32 atoms, 72 k-points) on 16 vCPUs, summing to 16 min.", "Our DFT code, r²SCAN+rVV10 relaxation, 12 runs (spin-polarised): from 25 s (8 atoms, 150 k-points, 2 steps) to 11 min (16 atoms, 48 k-points, 28 steps) on 16 vCPUs (Intel Xeon), summing to 52 min.", "Our DFT code, r²SCAN+rVV10 relaxation, unconverged (16 atoms, 32 k-points, spin-polarised, 30 steps): 21 min on 16 vCPUs (Intel Xeon).", "Our DFT code, r²SCAN+rVV10 single point with band energies, 4 runs (16 atoms, spin-polarised): from 43 s (12 k-points, bands at 11 k-points) to 2.4 min (64 k-points, bands at 34 k-points) on 16 vCPUs (Intel Xeon), summing to 5.7 min.", "Our DFT code, r²SCAN+rVV10+SOC single point with band energies (16 atoms, 12 k-points, bands at 11 k-points): 8.2 min on 16 vCPUs (Intel Xeon).", "Together these used 28 vCPU-hours."]}}